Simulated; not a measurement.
{"formula": "Gd5Sn3O", "space_group": "I4/mcm", "property": "plasma frequency and Fermi velocity", "method": {"name": "r²SCAN", "program": "The DFT code and BoltzTraP2 26.3.1", "known_error": "In our tests on 28 metals, its plasma frequencies missed the measured ones by 13% in the median and were mostly too high, most of all in the magnets Fe and FeSn, at 1.7 and 2.6 times the measured."}, "notes": ["BoltzTraP2 interpolated the bands from 301 irreducible k-points. The sums over the Fermi surface are at 300 K, without spin–orbit coupling. The plasma frequency is Drude's, unscreened. All electrons are taken to have one mean free path λ, which isn't calculated. Correlations that make electrons heavier are left out.", "These are the figures of the magnetic order that is given, and can change much with that order.", "The remaining notes are on the crystal's structure and ground state.", "r²SCAN can choose the wrong magnetic order in a metal."], "structure": {"cell": {"a": 8.144, "c": 14.338}, "sites": [["Gd", "4c", 0, 0, 0], ["Gd", "16l", 0.1558, 0.6558, 0.1532], ["Sn", "4a", 0, 0, 0.25], ["Sn", "8h", 0.3669, 0.8669, 0], ["O", "4b", 0, 0.5, 0.25]], "relaxed_in": "r²SCAN", "starting_structure": "a guess, made by putting other elements into another crystal's structure, and relaxing or resizing it with learned potentials"}, "values": {"plasma_frequency_eV": 1.74, "rms_fermi_velocity_1e5_m_per_s": 3.11, "resistivity_times_mean_free_path_1e-16_ohm_m2": 53.7, "lowest_plasma_frequency_eV": 1.05, "highest_plasma_frequency_eV": 2.0, "resistivity_times_mean_free_path_along_best_axis_1e-16_ohm_m2": 41.5, "resistivity_times_mean_free_path_along_worst_axis_1e-16_ohm_m2": 132, "spin_polarisation_of_current_percent": 100}, "ground_state": {"method": "r²SCAN", "program": "dft", "energy_above_hull_meV_per_atom": 0, "magnetic_order": "ferromagnetic"}, "notes_on_the_results": {"notes": ["The plasma frequency is 2.00 eV in the ab plane and 1.05 along c, with a root mean square of 1.74.", "The resistivity times λ is 41.5 × 10⁻¹⁶ Ω m² in the ab plane and 132 along c, with a harmonic mean of 53.7.", "The mean plasma frequency is 1.74 eV for the majority spin and 0.02 eV for the minority spin, which add in squares. In these sums the two spins have 0.32 and 0.00 states per eV and atom. With one relaxation time, the current's spin polarisation is 100%, in favour of the majority spin."]}, "run_times": {"this_property": ["r²SCAN single point with band energies, 11 runs (18 atoms, 200 k-points, spin-polarised): from 41 s (bands at 27 k-points) to 3.3 min (bands at 160 k-points) on 16 vCPUs (AMD EPYC), summing to 19 min.", "BoltzTraP2, band interpolation and Boltzmann transport, 4 runs (18 atoms): from 2 s (11 bands, 27 irreducible k-points) to 6 s (12 bands, 301 irreducible k-points) on 4 vCPUs (Intel Xeon), summing to 13 s.", "Together these used 5.2 vCPU-hours."]}}